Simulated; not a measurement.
{"title": "Rh dissolved in Ti₂AlN", "series": ["Guests in Ti₂AlN, between the sites", "Guests in Ti₂AlN, on the Al site", "Guests in Ti₂AlN, on the N site", "Guests in Ti₂AlN, on the Ti site", "Rh in conducting nitrides, between the sites", "Rh in conducting nitrides, on a metal's site", "Rh in conducting nitrides, on a non-metal's site"], "method": "Plane-wave PAW DFT in our DFT code, in a neutral periodic cell of the ideal crystal, of fixed size, at 0 K, with no zero-point energy or spin–orbit coupling. The learned potential PET-OMat-S 1.0 proposed starting structures, and gives none of the values. r²SCAN relaxed them with quicker settings: a 2×2×2 k-mesh, a smearing of 0.2 eV, coarser grids, larger cores for a host's late metals, and plane waves that fade out around 390 eV. r²SCAN's energies are single points at those structures, on a 6×6×5 mesh (interpolated from a coarser one) with that cutoff at 510 eV and a search for lower electronic and magnetic states, and are extrapolated from a smearing of 0.1 eV to none. PBEsol, RPBE and optB86b-vdW gave single points on the coarse mesh, with spin only where r²SCAN has moments and with those structures stretched to each one's own lattice, and take r²SCAN's correction for the mesh.", "definitions": "A solution energy is that of putting one guest atom in the crystal, and is positive where that costs energy. The guest comes from face-centred cubic Rh. A removed host atom joins its own pure element (hexagonal close-packed Ti; face-centred cubic Al; N₂ gas), so energies for different sites aren't for one equilibrium. A relaxation volume is by how much the defect would swell the crystal at a fixed shape (which the bulk modulus also assumes), from the cell's pressure. The strain energy is roughly what that swelling would take off the solution energy, and hasn't been taken off.", "known_errors": "These solution energies haven't been checked against measurements. In tests, a final mesh 1.6 times as dense moved 9 solution energies by 0.03 eV on average (0.9% of their size, and 0.06 eV at most). Cells of twice the size moved 15 solution energies by 0.05 eV on average (1.4% of their size, and 0.19 eV at most). VASP in our DFT code's place moved 9 solution energies by 0.01 eV on average (0.3% of their size, and 0.03 eV at most).", "host": {"name": "Ti₂AlN", "structure": "layered MAX phase", "space_group": "P6_3/mmc (194)", "r²SCAN lattice constants, Å": [2.977, 2.977, 13.621], "r²SCAN bulk modulus, GPa": 167, "supercell": "128 sites, at least 11.91 Å from their images", "formation energy, eV per atom": {"r²SCAN": -1.3, "PBEsol": -1.29, "RPBE": -1.07, "optB86b-vdW": -1.28}, "r²SCAN mean Bader charges, e": {"Ti": 1.36, "Al": -0.84, "N": -1.88}}, "sites": {"on the Ti site": {"solution energy, eV": {"against pure Ti": {"r²SCAN": 1.97, "PBEsol": 2.11, "RPBE": 1.85, "optB86b-vdW": 2.03}}, "agreement": "r²SCAN, PBEsol, RPBE and optB86b-vdW put it from 1.85 to 2.11 eV, a spread of 13% of r²SCAN's value.", "in r²SCAN": {"guest's nearest atoms' distances, Å": {"N": [2.38, 2.38, 2.39], "Al": [2.52, 2.52, 2.52], "Ti": [2.99, 2.99, 2.99, 2.99, 2.99, 2.99]}, "guest's Bader charge, e": -1.75, "guest's Bader volume, Å³": 23.4, "guest's moment, μB": 0.0, "relaxation volume, Å³": -0.5, "those distances in the perfect crystal, Å": {"N": [2.08, 2.08, 2.08]}, "guest's distance from the site, Å": 0.4, "largest move of a host atom, Å": 0.06, "strain energy of the fixed cell, eV": 0.0, "atoms around the guest (x y z from it, Å)": "N -0.01 1.77 1.59; N 1.53 -0.89 1.59; N -1.54 -0.89 1.60; Al 1.48 0.86 -1.84; Al -1.49 0.85 -1.84; Al 0.00 -1.71 -1.85; Ti 1.47 2.57 0.42; Ti 2.96 -0.01 0.42; Ti 1.49 -2.56 0.42; Ti -1.47 2.57 0.42; Ti -2.96 -0.02 0.42; Ti -1.50 -2.56 0.42; Ti 1.45 0.84 2.70; Ti -0.01 -1.69 2.69; Ti -1.47 0.84 2.69"}}, "on the Al site": {"solution energy, eV": {"against pure Al": {"r²SCAN": -0.06, "PBEsol": 0.0, "RPBE": -0.09, "optB86b-vdW": 0.0}}, "agreement": "r²SCAN, PBEsol, RPBE and optB86b-vdW put it from -0.09 to 0.00 eV, a spread of 150% of r²SCAN's value.", "in r²SCAN": {"guest's nearest atoms' distances, Å": {"Ti": [2.83, 2.83, 2.83, 2.83, 2.83, 2.83], "Al": [2.87, 2.87, 2.88, 2.88, 2.88, 2.88]}, "guest's Bader charge, e": -2.21, "guest's Bader volume, Å³": 26.2, "guest's moment, μB": 0.0, "relaxation volume, Å³": -0.9, "those distances in the perfect crystal, Å": {"Ti": [2.82, 2.82, 2.82, 2.82, 2.82, 2.82], "Al": [2.98, 2.98, 2.98, 2.98, 2.98, 2.98]}, "guest's distance from the site, Å": 0.0, "largest move of a host atom, Å": 0.11, "strain energy of the fixed cell, eV": 0.0, "atoms around the guest (x y z from it, Å)": "Ti -1.47 -0.85 2.26; Ti -1.47 -0.85 -2.26; Ti 1.48 -0.85 2.26; Ti 0.00 1.71 2.26; Ti 1.48 -0.85 -2.26; Ti 0.00 1.71 -2.26; Al 1.42 -2.50 0.00; Al -1.45 2.48 0.00; Al -1.42 -2.50 0.00; Al -2.88 0.02 0.00; Al 2.88 0.02 0.00; Al 1.46 2.48 0.00"}}, "on the N site": {"solution energy, eV": {"against pure N": {"r²SCAN": 7.44, "PBEsol": 7.5, "RPBE": 6.38, "optB86b-vdW": 7.38}}, "agreement": "r²SCAN, PBEsol, RPBE and optB86b-vdW put it from 6.38 to 7.50 eV, a spread of 15% of r²SCAN's value.", "in r²SCAN": {"guest's nearest atoms' distances, Å": {"Ti": [2.2, 2.2, 2.2], "Al": [2.69, 2.69, 2.7]}, "guest's Bader charge, e": -2.48, "guest's Bader volume, Å³": 24.3, "guest's moment, μB": 0.0, "relaxation volume, Å³": 23.0, "those distances in the perfect crystal, Å": {"Ti": [2.08, 2.08, 2.08, 2.08, 2.08, 2.08]}, "guest's distance from the site, Å": 1.35, "largest move of a host atom, Å": 0.49, "strain energy of the fixed cell, eV": 0.16, "atoms around the guest (x y z from it, Å)": "Ti -1.90 -1.10 -0.13; Ti 1.91 -1.09 -0.13; Ti 0.01 2.20 -0.13; Al 0.01 -1.72 2.06; Al -1.49 0.87 2.06; Al 1.50 0.87 2.06; Ti -1.49 0.87 -2.46; Ti 0.01 -1.72 -2.46; Ti 1.51 0.87 -2.46; N -3.03 0.00 -1.37; N -1.51 -2.62 -1.37; N -1.50 2.64 -1.37; N 1.53 -2.62 -1.37; N 1.53 2.64 -1.37; N 3.05 0.00 -1.37; Ti -2.97 1.73 -0.20; Ti 0.01 -3.44 -0.20; Ti 2.99 1.73 -0.20"}}, "added, as an interstitial": {"solution energy, eV": {"r²SCAN": 0.7, "PBEsol": 0.89, "RPBE": 0.72, "optB86b-vdW": 0.8}, "agreement": "r²SCAN, PBEsol, RPBE and optB86b-vdW put it from 0.70 to 0.89 eV, a spread of 27% of r²SCAN's value.", "in r²SCAN": {"form": "The guest lies off the sites, 1.01 Å from the nearest. Empty or shared site: Al (1.0 Å from the guest). An atom of Al lies off the sites, 2.25 Å from the guest.", "guest's nearest atoms' distances, Å": {"Al": [2.25, 2.34, 2.51, 2.73], "Ti": [2.57, 2.57, 2.89, 2.89]}, "guest's moment, μB": 0.0, "relaxation volume, Å³": 12.2, "atoms around the guest (x y z from it, Å)": "Al 1.48 -1.69 0.00; Al -1.39 1.87 0.00; Al 1.87 1.67 0.00; Ti -1.21 -0.07 2.26; Ti -1.21 -0.07 -2.26; Al -2.56 -0.95 0.00; Ti 1.82 -0.10 -2.25; Ti 1.82 -0.10 2.25; Ti 0.29 2.45 -2.21; Ti 0.29 2.45 2.21", "strain energy of the fixed cell, eV": 0.05}}}, "run_times": ["r²SCAN relaxation of the perfect supercell, in our DFT code (128 atoms): 70 s on 16 vCPUs (AMD EPYC).", "r²SCAN single points at the full cutoff, on the fine mesh with a search for lower electronic states, and on the coarse mesh, in our DFT code (128 atoms): 373 s on 32 vCPUs (AMD EPYC).", "single points in PBEsol, RPBE, optB86b-vdW, in our DFT code (128 atoms): 147 s on 8 vCPUs (AMD EPYC).", "relaxations of a reference crystal or molecule in each functional, in our DFT code, 10 runs (1 to 8 atoms): 6 to 39 s each on 8 vCPUs (AMD EPYC, Intel Xeon).", "a search for single sites' forms with the learned potential PET-OMat-S 1.0, which only proposes structures, 3 runs (128 atoms): 67 to 191 s each on 4 vCPUs (AMD EPYC).", "r²SCAN relaxations of one site, in our DFT code, 3 runs (128 atoms): 289 to 492 s each on 8 vCPUs (AMD EPYC 9755).", "r²SCAN single points at the full cutoff, on the fine mesh with a search for lower electronic states, and on the coarse mesh, in our DFT code, 8 runs (128 to 129 atoms): 37 to 50 s each on one H100.", "single points in PBEsol, RPBE, optB86b-vdW, in our DFT code, 4 runs (128 to 129 atoms): 14 to 47 s each on one H100.", "a search for forms and paths with the learned potential PET-OMat-S 1.0, which only proposes structures (129 atoms): 1,158 s on 8 vCPUs (AMD EPYC).", "a stretch of the search for the lowest path, which is many r²SCAN relaxations and elastic bands, in our DFT code (129 atoms): 484 s on one H100."]}